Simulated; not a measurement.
{"material": "Pnma Ca₂Si(100) on P4/nmm LaOCl(001)", "family": "junctions of semiconductors and insulators", "design": {"substrate": "LaOCl", "film": "Ca2Si", "fit": 1}, "method": "One abrupt interface between two stoichiometric slabs in vacuum, at 0 K, with the film strained to the substrate. Indices are on the axes of each space group's standard setting. Each crystal was relaxed beforehand in r²SCAN+rVV10 in VASP. The learned potential PET-MAD ranked its faces and endings, and with D3 chose the arrangement, and but for magnetic metals and some other magnets set the film's thinning and inner displacements and each slab's far face, which DFT holds as they are. r²SCAN+rVV10 in our DFT code (PAW, 480 eV, dipole correction) relaxed up to 6 Å on each side of the interface, and the same atoms of each slab alone, for up to three pairs of endings. The values are those of the pair with the highest work of separation less the cost of its two cuts, which is the potential's less what the bare slabs gain in DFT. Band edges are those of the unstrained bulk crystals in HSE06, plus any spin–orbit shift from r²SCAN in VASP, lined up by the atoms' potentials in each slab's middle, and followed to the interface along any field there.", "check_against_measurements": {"summary": "The valence offsets were compared with published measurements on 103 pairs, whatever face was measured, and the conduction offsets on 40, many of them derived from measured gaps. They were 0.91 and 0.93 eV off (root mean square). Half of the valence offsets were within 0.38 eV, but 19 missed by over 1 eV, and the worst by 3.9 eV. Sorted afterwards, those with a face that is said to be made neutral by a partly filled plane, or with a warning of a field, did no better than predicting no change, and those with a gap of over 6 eV were about 1.2 eV off. The work and the dipole are unchecked. About a fifth of the library was added after this comparison: most of its magnets, ordered alloys and semimetals, every crystal of over 24 atoms, and those with Pr, Nd or a noble gas.", "properties": {"valence offset": {"bar": "missed, with a mean error in a change of 0.92 eV, against a bar of 0.35 and 1.76 for predicting no change", "least_change_taken_as_resolved": "0.95 eV"}, "conduction offset": {"bar": "missed, with a mean error in a change of 0.70 eV, against a bar of 0.35 and 1.42 for predicting no change", "least_change_taken_as_resolved": "0.95 eV"}}}, "warnings": ["Nothing tests how far the two crystals would react in time, or whether this interface could be grown. Other faces, endings or oxygen contents can give very different values."], "caution": "Some of these results are doubtful; see the notes after them.", "substrate": {"formula": "LaOCl", "space_group": "P4/nmm", "lattice_lengths_A": [4.099, 4.099, 6.889], "face": "(001)", "cells_in_the_ending": 1, "outer_planes_before_relaxing": "Cl, La at 1.3 Å, O₂ at 2.5 Å", "on_the_relaxed_bare_face": "each element's outermost atom lies at a depth of 0.0 Å for Cl, 1.4 Å for La and 2.6 Å for O", "hse06_gap_eV": 5.6, "r2scan_rvv10_gap_without_spin_orbit_coupling_eV": 4.47, "spin_orbit_coupling_included": true, "bare_ionisation_energy_eV": 8.01, "bare_electron_affinity_eV": 2.41}, "film": {"formula": "Ca2Si", "space_group": "Pnma", "lattice_lengths_A": [7.59, 4.809, 8.998], "face": "(100)", "cells_in_the_ending": 1, "outer_planes_before_relaxing": "Ca, Ca at 1.0 Å, Si₂ at 1.8 Å, Ca at 2.5 Å (the cut goes through a plane of Ca₂, and leaves it partly filled, with Ca)", "on_the_relaxed_bare_face": "each element's outermost atom lies at a depth of 0.0 Å for Ca and 1.1 Å for Si", "note": "The lattice lengths are the unstrained crystal's, and the bare levels the strained film's.", "hse06_gap_eV": 0.68, "r2scan_rvv10_gap_without_spin_orbit_coupling_eV": 0.5, "spin_orbit_coupling_included": false, "bare_ionisation_energy_eV": 2.29, "bare_electron_affinity_eV": 1.61}, "fit": "2 cells of Ca₂Si(100) on 5 of LaOCl(001), with [010] along [120], in 84.0 Å² and 162 atoms; the film is strained by +1.9% and −4.7% in the plane and +1.1% along its normal", "values": {"valence_offset_eV": 5.4, "conduction_offset_eV": 0.47, "work_of_separation_J_per_m2": 0.38, "shortest_distance_across_A": 2.79, "interface_dipole_eV": -0.33, "alignment": "staggered (type II), with the lower conduction edge in LaOCl and the higher valence edge in Ca₂Si"}, "standard_errors": {"valence_offset_eV": 0.2, "conduction_offset_eV": 0.2, "interface_dipole_eV": 0.2}, "definitions": {"valence_offset_eV": "The film's valence edge less the substrate's.", "conduction_offset_eV": "The film's conduction edge less the substrate's.", "work_of_separation_J_per_m2": "The energy to part the interface into two relaxed slabs, with the film still strained.", "shortest_distance_across_A": "The shortest distance between an atom of the substrate and one of the film.", "interface_dipole_eV": "How far joining raises the film's levels against the substrate's, from where a common vacuum level puts them.", "standard_errors": "Rough allowances for tied endings, a field in a slab, charge in r²SCAN's bands or a semimetal's gap on the k-mesh. They aren't statistical, and leave out the method's own error."}, "search": ["the learned potential PET-MAD, with D3's dispersion, relaxed 32 placings, and has a work of separation of 0.60 J/m² for this one", "LaOCl ends, before relaxing and in one cell of its face, in Cl, La at 1.3 Å, O₂ at 2.5 Å", "Ca₂Si ends, before relaxing and in one cell of its face, in Ca, Ca at 1.0 Å, Si₂ at 1.8 Å, Ca at 2.5 Å (the cut goes through a plane of Ca₂, and leaves it partly filled, with Ca)"], "other_endings": [], "bonding": "shortest distance across 2.79 Å (Ca–Cl, the film's atom first); contacts within 1.17 times their covalent radii and 0.7 Å of both atoms' shortest: Ca–Cl 4.8 per nm² at 2.79–3.02 Å", "structure": {"cell_A": [[4.099, 8.198, 0.0], [-8.198, 4.099, 0.0], [0.0, 0.0, 57.6]], "symbols": "Cl La O O La Cl Cl La O O La Cl Cl La O O La Cl Cl La O O La Cl Cl La O O La Cl Cl La O O La Cl Cl La O O La Cl Cl La O O La Cl Cl La O O La Cl Cl La O O La Cl Cl La O O La Cl Cl La O O La Cl Cl La O O La Cl Cl La O O La Cl Cl La O O La Cl Ca Ca Si Si Ca Ca Ca Ca Si Si Ca Ca Ca Ca Si Si Ca Ca Ca Ca Si Si Ca Ca Ca Ca Si Si Ca Ca Ca Ca Si Si Ca Ca Ca Ca Si Si Ca Ca Ca Ca Si Si Ca Ca Ca Ca Si Si Ca Ca Ca Ca Si Si Ca Ca Ca Ca Si Si Ca Ca Ca Ca Si Si Ca Ca", "substrate_atoms": 90, "positions_from_the_learned_potential_A": [[-2.05, 4.1, 7.05], [-4.1, 6.15, 8.46], [-4.09, 4.1, 9.68], [-2.05, 6.15, 9.67], [-2.05, 4.1, 10.88], [-4.1, 6.15, 12.24], [-2.05, 4.1, 14.04], [-4.1, 6.15, 15.37], [-4.1, 4.1, 16.58], [-2.05, 6.15, 16.58], [-2.05, 4.1, 17.8], [-4.1, 6.15, 19.13], [-2.05, 4.1, 20.93], [-4.08, 6.17, 22.18], [-4.09, 4.1, 23.45], [-2.05, 6.16, 23.48], [-2.03, 4.08, 24.58], [-4.13, 6.18, 26.08], [-2.05, 8.2, 7.05], [-4.1, 10.25, 8.46], [-4.09, 8.2, 9.68], [-2.05, 10.25, 9.67], [-2.05, 8.2, 10.88], [-4.1, 10.25, 12.24], [-2.05, 8.2, 14.04], [-4.1, 10.25, 15.37], [-4.1, 8.2, 16.58], [-2.05, 10.25, 16.58], [-2.05, 8.2, 17.8], [-4.1, 10.25, 19.13], [-2.05, 8.2, 20.93], [-4.09, 10.23, 22.2], [-4.09, 8.21, 23.49], [-2.04, 10.24, 23.48], [-2.05, 8.2, 24.69], [-4.08, 10.35, 26.14], [-6.15, 4.1, 7.05], [0.0, 2.05, 8.46], [-8.19, 4.1, 9.68], [-6.14, 6.15, 9.67], [-6.15, 4.1, 10.88], [0.0, 2.05, 12.24], [-6.15, 4.1, 14.04], [0.0, 2.05, 15.37], [0.0, 0.0, 16.58], [-6.15, 6.15, 16.58], [-6.15, 4.1, 17.8], [0.0, 2.05, 19.13], [-6.15, 4.1, 20.93], [-0.01, 2.05, 22.15], [-8.2, 4.1, 23.42], [-6.14, 6.16, 23.4], [-6.16, 4.13, 24.56], [0.1, 2.0, 26.1], [2.05, 4.1, 7.05], [0.0, 6.15, 8.46], [0.01, 4.1, 9.68], [2.05, 6.15, 9.67], [-6.15, 8.2, 10.88], [0.0, 6.15, 12.24], [2.05, 4.1, 14.04], [0.0, 6.15, 15.37], [0.0, 4.1, 16.58], [2.05, 6.15, 16.58], [2.05, 4.1, 17.8], [0.0, 6.15, 19.13], [2.05, 4.1, 20.93], [-0.01, 6.18, 22.2], [-0.0, 4.1, 23.43], [2.04, 6.15, 23.48], [2.02, 4.08, 24.58], [-0.2, 6.03, 26.27], [2.05, 8.2, 7.05], [-4.1, 2.05, 8.46], [0.01, 8.2, 9.68], [-2.05, 2.05, 9.67], [2.05, 8.2, 10.88], [-4.1, 2.05, 12.24], [2.05, 8.2, 14.04], [-4.1, 2.05, 15.37], [0.0, 8.2, 16.58], [-2.05, 2.05, 16.58], [2.05, 8.2, 17.8], [-4.1, 2.05, 19.13], [2.05, 8.2, 20.93], [-0.01, 10.23, 22.2], [0.0, 8.2, 23.51], [-2.04, 2.04, 23.44], [2.08, 8.22, 24.62], [0.06, 10.2, 26.17], [-0.84, 2.46, 50.55], [-4.12, 4.1, 50.13], [0.68, 9.38, 49.41], [-6.54, 5.31, 49.02], [3.3, 8.08, 48.33], [-1.79, 10.62, 47.48], [-1.96, 3.03, 47.08], [-6.92, 5.5, 46.02], [2.83, 8.31, 45.35], [-4.34, 4.21, 45.29], [0.24, 9.62, 44.57], [-3.0, 11.23, 43.56], [-0.79, 2.44, 43.24], [-4.02, 4.05, 42.23], [0.56, 9.45, 41.51], [-6.61, 5.36, 41.46], [3.15, 8.15, 40.74], [-1.81, 10.64, 39.73], [-1.97, 3.03, 39.4], [-6.94, 5.52, 38.39], [2.83, 8.31, 37.67], [-4.34, 4.21, 37.62], [0.24, 9.62, 36.9], [-3.0, 11.23, 35.89], [-0.79, 2.44, 35.57], [-4.02, 4.05, 34.56], [0.56, 9.45, 33.84], [-6.62, 5.34, 33.89], [3.15, 8.15, 33.12], [-1.75, 10.61, 32.01], [-1.98, 3.07, 31.61], [-7.03, 5.54, 30.86], [2.78, 8.32, 30.13], [-4.4, 4.25, 29.88], [0.37, 9.61, 28.91], [-2.98, 11.15, 28.56], [1.2, 6.56, 50.55], [-2.07, 8.19, 50.13], [-1.37, 5.28, 49.41], [-4.5, 9.41, 49.02], [1.25, 3.98, 48.33], [-3.84, 6.52, 47.48], [0.09, 7.12, 47.08], [-4.87, 9.6, 46.02], [0.78, 4.21, 45.35], [-2.29, 8.31, 45.29], [-1.81, 5.52, 44.57], [-5.05, 7.13, 43.56], [1.26, 6.54, 43.24], [-1.97, 8.15, 42.23], [-1.49, 5.35, 41.51], [-4.56, 9.46, 41.46], [1.1, 4.05, 40.74], [-3.86, 6.54, 39.73], [0.08, 7.13, 39.4], [-4.89, 9.62, 38.39], [0.78, 4.21, 37.67], [-2.29, 8.31, 37.62], [-1.81, 5.52, 36.9], [-5.05, 7.13, 35.89], [1.26, 6.54, 35.57], [-1.97, 8.15, 34.56], [-1.49, 5.35, 33.84], [-4.54, 9.44, 33.84], [1.1, 4.05, 33.13], [-3.79, 6.51, 32.01], [0.08, 7.14, 31.62], [-4.99, 9.65, 30.81], [0.75, 4.2, 30.17], [-2.36, 8.35, 29.63], [-1.52, 5.53, 28.82], [-4.9, 6.97, 28.6]], "relaxed_positions_A": [[-2.05, 4.1, 7.05], [-4.1, 6.15, 8.46], [-4.09, 4.1, 9.68], [-2.05, 6.15, 9.67], [-2.05, 4.1, 10.88], [-4.1, 6.15, 12.24], [-2.05, 4.1, 14.04], [-4.1, 6.15, 15.37], [-4.1, 4.1, 16.58], [-2.05, 6.15, 16.58], [-2.05, 4.1, 17.8], [-4.1, 6.15, 19.13], [-2.05, 4.1, 20.93], [-4.09, 6.17, 22.25], [-4.1, 4.1, 23.48], [-2.06, 6.15, 23.48], [-2.04, 4.09, 24.66], [-4.14, 6.24, 26.02], [-2.05, 8.2, 7.05], [-4.1, 10.25, 8.46], [-4.09, 8.2, 9.68], [-2.05, 10.25, 9.67], [-2.05, 8.2, 10.88], [-4.1, 10.25, 12.24], [-2.05, 8.2, 14.04], [-4.1, 10.25, 15.37], [-4.1, 8.2, 16.58], [-2.05, 10.25, 16.58], [-2.05, 8.2, 17.8], [-4.1, 10.25, 19.13], [-2.05, 8.2, 20.93], [-4.1, 10.24, 22.26], [-4.11, 8.21, 23.49], [-2.04, 10.25, 23.49], [-2.05, 8.2, 24.72], [-4.04, 10.33, 26.08], [-6.15, 4.1, 7.05], [0.0, 2.05, 8.46], [-8.19, 4.1, 9.68], [-6.14, 6.15, 9.67], [-6.15, 4.1, 10.88], [0.0, 2.05, 12.24], [-6.15, 4.1, 14.04], [0.0, 2.05, 15.37], [0.0, 0.0, 16.58], [-6.15, 6.15, 16.58], [-6.15, 4.1, 17.8], [0.0, 2.05, 19.13], [-6.15, 4.1, 20.93], [-0.01, 2.05, 22.23], [-8.2, 4.1, 23.45], [-6.15, 6.16, 23.44], [-6.16, 4.13, 24.64], [0.05, 2.03, 26.02], [2.05, 4.1, 7.05], [0.0, 6.15, 8.46], [0.01, 4.1, 9.68], [2.05, 6.15, 9.67], [-6.15, 8.2, 10.88], [0.0, 6.15, 12.24], [2.05, 4.1, 14.04], [0.0, 6.15, 15.37], [0.0, 4.1, 16.58], [2.05, 6.15, 16.58], [2.05, 4.1, 17.8], [0.0, 6.15, 19.13], [2.05, 4.1, 20.93], [-0.0, 6.17, 22.26], [-0.01, 4.11, 23.45], [2.04, 6.16, 23.52], [2.01, 4.1, 24.67], [-0.2, 6.07, 26.17], [2.05, 8.2, 7.05], [-4.1, 2.05, 8.46], [0.01, 8.2, 9.68], [-2.05, 2.05, 9.67], [2.05, 8.2, 10.88], [-4.1, 2.05, 12.24], [2.05, 8.2, 14.04], [-4.1, 2.05, 15.37], [0.0, 8.2, 16.58], [-2.05, 2.05, 16.58], [2.05, 8.2, 17.8], [-4.1, 2.05, 19.13], [2.05, 8.2, 20.93], [-0.01, 10.24, 22.26], [0.0, 8.19, 23.5], [-2.05, 2.04, 23.46], [2.07, 8.22, 24.7], [0.05, 10.17, 26.09], [-0.81, 2.42, 50.56], [-4.08, 4.06, 50.13], [0.72, 9.35, 49.42], [-6.51, 5.28, 49.02], [3.33, 8.04, 48.33], [-1.76, 10.59, 47.48], [-1.93, 2.99, 47.09], [-6.89, 5.47, 46.03], [2.86, 8.28, 45.35], [-4.31, 4.18, 45.3], [0.27, 9.58, 44.58], [-2.97, 11.2, 43.57], [-0.76, 2.41, 43.24], [-3.99, 4.02, 42.23], [0.59, 9.42, 41.52], [-6.58, 5.32, 41.46], [3.19, 8.12, 40.74], [-1.78, 10.61, 39.73], [-1.94, 3.0, 39.41], [-6.9, 5.48, 38.4], [2.86, 8.28, 37.68], [-4.31, 4.18, 37.62], [0.27, 9.58, 36.91], [-2.97, 11.2, 35.9], [-0.76, 2.41, 35.57], [-3.99, 4.02, 34.56], [0.59, 9.42, 33.85], [-6.55, 5.3, 33.81], [3.16, 8.14, 33.08], [-1.74, 10.59, 32.05], [-1.97, 3.04, 31.56], [-7.04, 5.52, 30.77], [2.76, 8.3, 30.09], [-4.4, 4.23, 29.76], [0.35, 9.6, 28.9], [-2.99, 11.09, 28.59], [1.24, 6.52, 50.56], [-2.03, 8.16, 50.13], [-1.33, 5.25, 49.42], [-4.46, 9.38, 49.02], [1.28, 3.94, 48.33], [-3.81, 6.49, 47.48], [0.12, 7.09, 47.09], [-4.84, 9.57, 46.03], [0.81, 4.18, 45.35], [-2.26, 8.28, 45.3], [-1.78, 5.48, 44.58], [-5.02, 7.1, 43.57], [1.29, 6.51, 43.24], [-1.94, 8.12, 42.23], [-1.46, 5.32, 41.52], [-4.53, 9.42, 41.46], [1.14, 4.02, 40.74], [-3.83, 6.51, 39.73], [0.11, 7.1, 39.41], [-4.85, 9.58, 38.4], [0.81, 4.18, 37.68], [-2.26, 8.28, 37.62], [-1.78, 5.48, 36.91], [-5.02, 7.1, 35.9], [1.29, 6.51, 35.57], [-1.94, 8.12, 34.56], [-1.46, 5.32, 33.85], [-4.5, 9.4, 33.81], [1.11, 4.02, 33.09], [-3.8, 6.49, 32.05], [0.09, 7.14, 31.63], [-4.99, 9.63, 30.81], [0.78, 4.19, 30.12], [-2.34, 8.34, 29.74], [-1.48, 5.53, 28.86], [-4.84, 6.97, 28.63]], "largest_force_eV_per_A": 0.026}, "notes_on_the_results": {"warnings": ["Ca₂Si's bare levels, and so the dipole, are those of its partly filled plane, and may be far from a real surface's. So may the line-up, where the crystals hardly bond.", "In r²SCAN's narrower gaps the two crystals' bands overlap, so charge that passes between them may make the offsets too small."]}, "run_times": ["structure search with the learned potential PET-MAD and D3 (162 atoms): 115 s on 16 vCPUs (Intel Xeon).", "r²SCAN+rVV10 potentials and edges of a bulk crystal in our DFT code, 2 runs (6 to 12 atoms): 6 to 7 s each on 16 vCPUs (AMD EPYC).", "HSE06 band edges of a bulk crystal in our DFT code, 2 runs (6 to 12 atoms): 8 to 19 s each on 16 vCPUs (AMD EPYC, Intel Xeon).", "r²SCAN+rVV10 relaxation of a slab in our DFT code, 3 runs (72 to 162 atoms): 81 to 958 s each on 16 vCPUs (AMD EPYC, Intel Xeon).", "r²SCAN+rVV10 single point of a slab in our DFT code, 3 runs (72 to 162 atoms): 34 to 421 s each on 16 vCPUs (AMD EPYC, Intel Xeon)."]}